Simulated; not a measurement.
{"formula": "Sr6GaRu2O12", "space_group": "C2/m", "property": "phonon spectrum", "method": {"name": "harmonic phonons by finite displacements in r²SCAN", "program": "The DFT code for the forces and phonopy 4.13 for the interpolation, with our own scripts for the force constants and sums", "known_error": "In our tests on crystals that r²SCAN makes magnetic metals, the highest optical frequency at Γ, without any longitudinal shift, was typically 4% from the measured one and at worst 19% (12 crystals), but it gave a stable ferromagnet (hcp Co) a large imaginary mode in two programs."}, "notes": ["The force constants are from frozen waves at 6 distinct wavevectors, on a superlattice that is at least 11 Å across.", "The electrons are smeared by 0.15 eV, which weakens any anomaly that comes from the Fermi surface.", "The sums over the modes are given whether or not the crystal survives to each temperature, and leave out anharmonicity, thermal expansion, the electrons' part and the spins' part.", "The k-points can move a metal's low modes far: in our tests a denser mesh raised one by half in one metal, and made a large imaginary one real in another.", "The spectrum is that of this magnetic state, and weak moments that the real metal lacks could hide an instability.", "An instability that the Fermi surface causes between the calculated wavevectors could be missed, as could a weak one to a uniform strain.", "The Debye temperature is that of a Debye spectrum with the same mean frequency, and can lie far from the usual one, which rests on the sound waves.", "The dispersion's lines are in the reciprocal axes of the conventional cell, and run from Γ up to the wave that doubles the primitive cell. A point with * is interpolated, which is least sure for the lowest branches, and can make a real mode imaginary.", "Wavevectors q are in the reciprocal axes of the conventional cell.", "The remaining notes are on the crystal's structure and ground state.", "Without a U, r²SCAN can turn an insulating oxide or halide with moments into a metal.", "r²SCAN can give a metal moments that are too large, or that the real one lacks, and can choose the wrong order."], "caution": "Some of these results are doubtful; see the notes after them.", "structure": {"cell": {"a": 16.645, "b": 5.549, "c": 6.812, "beta": 114}, "sites": [["Sr", "4i", 0.1154, 0, 0.7093], ["Sr", "4i", 0.2109, 0, 0.2858], ["Sr", "4i", 0.4523, 0, 0.7158], ["Ga", "2a", 0, 0, 0], ["Ru", "4i", 0.3337, 0, 0.0006], ["O", "4e", 0.25, 0.25, 0], ["O", "4i", 0.0529, 0, 0.3166], ["O", "4i", 0.2794, 0, 0.681], ["O", "4i", 0.3857, 0, 0.3191], ["O", "8j", 0.0839, 0.2528, -0.0003]], "relaxed_in": "r²SCAN", "starting_structure": "a guess, made by putting other elements into another crystal's structure, and relaxing or resizing it with learned potentials"}, "values": {"has_imaginary_modes": false, "highest_frequency_cm-1": 773, "optical_frequencies_at_gamma_cm-1": [85, 96, 101, 102, 111, 111, 113, 115, 118, 121, 141, 142, 147, 149, 155, 156, 157, 167, 167, 172, 186, 197, 199, 201, 230, 232, 234, 240, 242, 246, 249, 251, 255, 262, 289, 294, 299, 325, 337, 349, 351, 358, 361, 366, 371, 386, 388, 416, 444, 492, 510, 528, 533, 536, 574, 622, 626, 678, 704, 772], "frequencies_at_zone_boundary_cm-1": {"q = (1, 0, 0)": [66, 71, 71, 74, 75, 96, 104, 110, 110, 112, 116, 117, 117, 120, 129, 142, 142, 153, 158, 158, 165, 173, 178, 189, 201, 205, 209, 209, 213, 229, 230, 236, 241, 250, 262, 264, 270, 282, 291, 320, 325, 330, 342, 361, 363, 365, 366, 369, 378, 388, 410, 448, 492, 503, 510, 553, 557, 561, 620, 653, 655, 697, 768], "q = (1, 0, 1/2)": [69, 80, 80, 86, 88, 96, 103, 106, 109, 112, 112, 115, 134, 135, 136, 142, 145, 154, 159, 162, 170, 172, 174, 179, 180, 195, 196, 204, 213, 226, 234, 238, 239, 256, 257, 275, 276, 279, 292, 317, 328, 330, 343, 350, 355, 369, 374, 377, 390, 394, 404, 434, 469, 498, 524, 553, 563, 582, 623, 652, 656, 697, 762], "q = (0, 0, 1/2)": [69, 69, 87, 94, 95, 98, 101, 102, 108, 111, 118, 123, 138, 140, 142, 144, 145, 155, 162, 165, 169, 170, 170, 177, 181, 185, 201, 221, 230, 232, 234, 236, 245, 246, 252, 262, 269, 288, 295, 304, 325, 329, 351, 352, 358, 360, 366, 383, 386, 406, 407, 422, 475, 498, 525, 529, 543, 613, 622, 626, 679, 704, 761], "q = (1/2, 1/2, 1/2)": [86, 86, 99, 101, 103, 106, 107, 110, 111, 115, 117, 122, 134, 136, 148, 149, 151, 157, 158, 162, 162, 170, 175, 185, 192, 192, 214, 224, 226, 240, 244, 253, 258, 260, 265, 265, 273, 298, 298, 307, 316, 322, 330, 342, 346, 374, 378, 389, 400, 401, 406, 442, 477, 487, 510, 543, 558, 561, 618, 648, 670, 686, 749], "q = (1/2, 1/2, 0)": [90, 91, 92, 92, 99, 102, 111, 111, 112, 115, 115, 119, 123, 132, 136, 145, 149, 156, 157, 164, 166, 172, 179, 182, 205, 208, 215, 229, 240, 242, 246, 250, 252, 255, 262, 263, 274, 295, 298, 307, 316, 325, 334, 341, 349, 361, 378, 383, 390, 395, 408, 456, 496, 500, 518, 521, 529, 561, 619, 648, 669, 687, 750]}, "dispersion_cm-1": {"(ζ, 0, 0)": {"ζ = 0": [0, 0, 0, 85, 96, 101, 102, 111, 111, 113, 115, 118, 121, 141, 142, 147, 149, 155, 156, 157, 167, 167, 172, 186, 197, 199, 201, 230, 232, 234, 240, 242, 246, 249, 251, 255, 262, 289, 294, 299, 325, 337, 349, 351, 358, 361, 366, 371, 386, 388, 416, 444, 492, 510, 528, 533, 536, 574, 622, 626, 678, 704, 772], "ζ = 1/2*": [37, 39, 64, 83, 84, 95, 96, 111, 113, 114, 115, 118, 119, 137, 140, 145, 145, 147, 149, 163, 168, 170, 174, 191, 193, 198, 203, 224, 233, 233, 238, 239, 242, 242, 256, 261, 263, 287, 295, 304, 327, 339, 342, 357, 361, 364, 364, 373, 379, 388, 413, 446, 492, 507, 515, 544, 545, 570, 621, 635, 671, 701, 770], "ζ = 1": [66, 71, 71, 74, 75, 96, 104, 110, 110, 112, 116, 117, 117, 120, 129, 142, 142, 153, 158, 158, 165, 173, 178, 189, 201, 205, 209, 209, 213, 229, 230, 236, 241, 250, 262, 264, 270, 282, 291, 320, 325, 330, 342, 361, 363, 365, 366, 369, 378, 388, 410, 448, 492, 503, 510, 553, 557, 561, 620, 653, 655, 697, 768]}, "(0, ζ, 0)": {"ζ = 0": [0, 0, 0, 85, 96, 101, 102, 111, 111, 113, 115, 118, 121, 141, 142, 147, 149, 155, 156, 157, 167, 167, 172, 186, 197, 199, 201, 230, 232, 234, 240, 242, 246, 249, 251, 255, 262, 289, 294, 299, 325, 337, 349, 351, 358, 361, 366, 371, 386, 388, 416, 444, 492, 510, 528, 533, 536, 574, 622, 626, 678, 704, 772], "ζ = 1/2*": [86, 91, 94, 94, 99, 102, 110, 110, 113, 114, 114, 120, 122, 138, 139, 140, 147, 156, 158, 162, 164, 172, 180, 186, 204, 208, 215, 229, 234, 245, 246, 251, 254, 259, 260, 265, 274, 280, 307, 307, 316, 325, 336, 337, 349, 362, 380, 384, 389, 396, 406, 456, 495, 499, 518, 523, 529, 561, 628, 634, 678, 684, 750], "ζ = 1": [66, 71, 71, 74, 75, 96, 104, 110, 110, 112, 116, 117, 117, 120, 129, 142, 142, 153, 158, 158, 165, 173, 178, 189, 201, 205, 209, 209, 213, 229, 230, 236, 241, 250, 262, 264, 270, 282, 291, 320, 325, 330, 342, 361, 363, 365, 366, 369, 378, 388, 410, 448, 492, 503, 510, 553, 557, 561, 620, 653, 655, 697, 768]}, "(0, 0, ζ)": {"ζ = 0": [0, 0, 0, 85, 96, 101, 102, 111, 111, 113, 115, 118, 121, 141, 142, 147, 149, 155, 156, 157, 167, 167, 172, 186, 197, 199, 201, 230, 232, 234, 240, 242, 246, 249, 251, 255, 262, 289, 294, 299, 325, 337, 349, 351, 358, 361, 366, 371, 386, 388, 416, 444, 492, 510, 528, 533, 536, 574, 622, 626, 678, 704, 772], "ζ = 1/4*": [42, 43, 84, 86, 97, 99, 100, 106, 108, 111, 115, 120, 122, 133, 142, 143, 147, 147, 160, 162, 167, 174, 184, 188, 192, 196, 196, 219, 231, 235, 238, 239, 241, 244, 251, 261, 267, 289, 296, 300, 326, 334, 351, 352, 357, 361, 365, 376, 382, 393, 414, 443, 479, 501, 527, 531, 539, 594, 622, 626, 678, 704, 767], "ζ = 1/2": [69, 69, 87, 94, 95, 98, 101, 102, 108, 111, 118, 123, 138, 140, 142, 144, 145, 155, 162, 165, 169, 170, 170, 177, 181, 185, 201, 221, 230, 232, 234, 236, 245, 246, 252, 262, 269, 288, 295, 304, 325, 329, 351, 352, 358, 360, 366, 383, 386, 406, 407, 422, 475, 498, 525, 529, 543, 613, 622, 626, 679, 704, 761]}}, "density_of_states": {"bin_width_cm-1": 40, "percent_of_modes": [0, 2, 16, 12, 11, 8, 10, 6, 7, 7, 2, 2, 4, 3, 1, 3, 2, 1, 1, 1]}, "mean_frequency_cm-1": 286, "mean_frequency_by_element_cm-1": {"Sr": 136, "Ga": 230, "Ru": 266, "O": 369}, "debye_temperature_of_the_mean_frequency_K": 548, "widest_gap_cm-1": 44, "branch_groups": [{"branches": 52, "range_cm-1": [0, 457], "kinetic_energy_percent": {"O": 49, "Sr": 35, "Ru": 11}}, {"branches": 10, "range_cm-1": [469, 704], "kinetic_energy_percent": {"O": 94}}, {"branches": 1, "range_cm-1": [748, 773], "kinetic_energy_percent": {"O": 96}}], "zero_point_energy_meV_per_atom": 53.1, "vibrational_free_energy_meV_per_atom": {"50 K": 53, "100 K": 51, "200 K": 39, "298 K": 18, "600 K": -83, "1000 K": -275}, "vibrational_entropy_J_per_K_mol_atoms": {"50 K": 1.6, "100 K": 6.5, "200 K": 16.2, "298 K": 23.9, "600 K": 39.7, "1000 K": 52.0}, "isochoric_heat_capacity_J_per_K_mol_atoms": {"50 K": 4.0, "100 K": 10.4, "200 K": 17.6, "298 K": 20.8, "600 K": 23.7, "1000 K": 24.5}, "isochoric_specific_heat_at_298_K_J_per_g_K": 0.441, "mean_on_site_force_constant_N_per_m": {"Sr": 108, "Ga": 245, "Ru": 532, "O": 156}, "rms_displacement_along_one_axis_at_298_K_Å": {"Sr": 0.08, "Ga": 0.061, "Ru": 0.054, "O": 0.094}, "rms_displacement_along_one_axis_at_0_K_Å": {"Sr": 0.04, "Ga": 0.035, "Ru": 0.029, "O": 0.061}, "rms_displacement_by_axis_at_298_K_Å": {"Sr": {"a": 0.086, "b": 0.086, "c": 0.07}, "Ga": {"a": 0.06, "b": 0.059, "c": 0.064}, "Ru": {"a": 0.051, "b": 0.052, "c": 0.058}, "O": {"a": 0.095, "b": 0.095, "c": 0.092}}}, "ground_state": {"method": "r²SCAN", "program": "dft", "energy_above_hull_meV_per_atom": 1, "magnetic_order": "ferromagnetic", "kind_of_order_is_decided_in_this_method": false}, "notes_on_the_results": {"notes": ["The zone's boundary is listed only where a wave doubles the cell. The softest mode there has 55% of its kinetic energy on Sr, 25% on Ru and 19% on O, and moves the atoms mostly along c.", "It's calculated as a metal, without LO–TO splitting, so if the real crystal has a gap, the top of each band of modes may be too low.", "The forces are those of its calculated ferromagnetic order at 0 K.", "The remaining notes are on the crystal's structure and ground state.", "The magnetic order is undecided, since the lowest states are too close to rank with confidence.", "The ground state leaves out spin–orbit coupling, which is strong on Ru, and can change or remove the moments, and with them the order and any gap."]}, "run_times": {"this_property": ["r²SCAN single point, 173 runs (spin-polarised): from 46 s (21 atoms, 192 k-points) to 3.8 min (42 atoms, 96 k-points) on 16 vCPUs, summing to 6.1 h.", "phonopy, phonon spectrum and thermal properties from given force constants (21 atoms): 3 s on 4 vCPUs (AMD EPYC).", "phonopy, phonon density of states from given force constants (21 atoms): 2 s on 4 vCPUs (AMD EPYC).", "phonopy, phonon dispersion from given force constants (21 atoms): 2 s on 4 vCPUs (AMD EPYC).", "Together these used 98 vCPU-hours."]}}